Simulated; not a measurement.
{"series": "Adsorption of single atoms on amorphous SiO₂ with 4.1 Si–CH₃ per nm²", "what_changes": "the element", "about": "These values are gathered from the members' own records, and the series may have further members that aren't given here. A pair of members is compared in the methods that have both. The methods disagree on it if two put it in opposite orders, each by more than any stated margin, and it's otherwise too close to tell if one is within that margin. Signs are counted likewise. A percentage is null where the mean size is within the margin. Agreement between methods doesn't show that they're right.", "quantities": [{"quantity": "adsorption energy, in eV", "methods_and_checks": ["Plane-wave PAW DFT, with one adsorbate in a periodic slab's cell. A learned potential proposed the poses, r²SCAN+rVV10 relaxed the best, and the other functionals took its lowest structure, which they relaxed again on metals and left as it was elsewhere, so another form may be lower in them. Each value is for the lowest structure found in which the adsorbate stays whole, counted from the clean slab and the free adsorbate, and is negative for binding. A member that reacted in every start, or in effect in its lowest structure, is missing. Reactions weren't searched for and no barrier was calculated, so a member with no remark on a lower product may be only metastable too. Members can also differ in their cell, as each one's coverage shows, and unlike surfaces in their slab's thickness and in how fully they're ended."], "members": [{"member": "H", "note": "0.7 per nm²; no bond to the surface, reaching below the outermost atoms; the search also met a lower product of a reaction, at -0.82 eV in r²SCAN+rVV10; its class is unchecked against measurements", "r²SCAN+rVV10": -0.09, "rev-vdW-DF2": -0.08, "RPBE-D3": -0.04, "HSE06-D3": -0.03, "ωB97M-V": 0.05}, {"member": "N", "note": "0.7 per nm²; N bonded to the surface's Si at 1.80 Å, with 1 Si–O bond of the slab opened, reaching below the outermost atoms; the search also met a lower product of a reaction, at -3.63 eV in r²SCAN+rVV10; its class is unchecked against measurements", "r²SCAN+rVV10": -0.88, "rev-vdW-DF2": -1.28, "RPBE-D3": -1.14, "HSE06-D3": -0.96, "ωB97M-V": -0.8}, {"member": "O", "note": "0.7 per nm²; O bonded to the surface's Si at 1.69 Å, with 1 Si–O bond of the slab opened, reaching below the outermost atoms; the search also met a lower product of a reaction, at -5.38 eV in r²SCAN+rVV10; its class is unchecked against measurements", "r²SCAN+rVV10": -1.71, "rev-vdW-DF2": -2.07, "RPBE-D3": -1.7, "HSE06-D3": -1.53, "ωB97M-V": -1.6}, {"member": "F", "note": "0.7 per nm²; F bonded to the surface's Si at 1.60 Å, reaching below the outermost atoms; the search also met a lower product of a reaction, at -3.26 eV in r²SCAN+rVV10; its class is unchecked against measurements", "r²SCAN+rVV10": -1.74, "rev-vdW-DF2": -1.94, "RPBE-D3": -1.56, "HSE06-D3": -1.34, "ωB97M-V": -1.18}, {"member": "Cl", "note": "0.7 per nm²; no bond to the surface, reaching below the outermost atoms; the search also met a lower product of a reaction, at -1.25 eV in r²SCAN+rVV10; its class is unchecked against measurements", "r²SCAN+rVV10": -0.43, "rev-vdW-DF2": -0.47, "RPBE-D3": -0.38, "HSE06-D3": -0.33, "ωB97M-V": -0.24}], "agreement": {"margin": 0.05, "all methods": {"on_each_member's_sign": {"agree": 4, "disagree": 0, "too_close_to_tell": 1}, "on_each_pair's_order": {"agree": 9, "disagree": 0, "too_close_to_tell": 1}}, "rev-vdW-DF2 against r²SCAN+rVV10": {"on_each_member's_sign": {"agree": 5, "disagree": 0}, "on_each_pair's_order": {"agree": 9, "disagree": 0, "too_close_to_tell": 1}, "mean_difference": -0.198, "mean_absolute_difference_as_percent_of_the_mean_size": 20.8, "mean_absolute_difference_in_changes_between_members_as_percent_of_their_mean_size": 24.9}, "RPBE-D3 against r²SCAN+rVV10": {"on_each_member's_sign": {"agree": 4, "disagree": 0, "too_close_to_tell": 1}, "on_each_pair's_order": {"agree": 9, "disagree": 0, "too_close_to_tell": 1}, "mean_difference": 0.006, "mean_absolute_difference_as_percent_of_the_mean_size": 11.3, "mean_absolute_difference_in_changes_between_members_as_percent_of_their_mean_size": 20.1}, "HSE06-D3 against r²SCAN+rVV10": {"on_each_member's_sign": {"agree": 4, "disagree": 0, "too_close_to_tell": 1}, "on_each_pair's_order": {"agree": 9, "disagree": 0, "too_close_to_tell": 1}, "mean_difference": 0.132, "mean_absolute_difference_as_percent_of_the_mean_size": 16.9, "mean_absolute_difference_in_changes_between_members_as_percent_of_their_mean_size": 23.6}, "ωB97M-V against r²SCAN+rVV10": {"on_each_member's_sign": {"agree": 4, "disagree": 0, "too_close_to_tell": 1}, "on_each_pair's_order": {"agree": 9, "disagree": 0, "too_close_to_tell": 1}, "mean_difference": 0.216, "mean_absolute_difference_as_percent_of_the_mean_size": 22.3, "mean_absolute_difference_in_changes_between_members_as_percent_of_their_mean_size": 22.7}}}]}